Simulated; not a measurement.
{"series": "Adsorption of the compounds M(NMe2)4 on hydroxylated wurtzite ZnO(0001), with 5.6 bridging OH per nm²", "what_changes": "the central atom M", "about": "These values are gathered from the members' own records, and the series may have further members that aren't given here. A pair of members is compared in the methods that have both. The methods disagree on it if two put it in opposite orders, each by more than any stated margin, and it's otherwise too close to tell if one is within that margin. Signs are counted likewise. A percentage is null where the mean size is within the margin. Agreement between methods doesn't show that they're right.", "quantities": [{"quantity": "adsorption energy, in eV", "methods_and_checks": ["Plane-wave PAW DFT, with one adsorbate in a periodic slab's cell. A learned potential proposed the poses, r²SCAN+rVV10 relaxed the best, and the other functionals took its lowest structure, which they relaxed again on metals and left as it was elsewhere, so another form may be lower in them. Each value is for the lowest structure found in which the adsorbate stays whole, counted from the clean slab and the free adsorbate, and is negative for binding. A member that reacted in every start, or in effect in its lowest structure, is missing. Reactions weren't searched for and no barrier was calculated, so a member with no remark on a lower product may be only metastable too. Members can also differ in their cell, as each one's coverage shows, and unlike surfaces in their slab's thickness and in how fully they're ended."], "members": [{"member": "Zr(NMe2)4", "note": "0.9 per nm²; Zr bonded to the surface's O at 2.24 Å, with 6 Zn–O bonds of the slab opened; its class is unchecked against measurements", "r²SCAN+rVV10": -3.35, "rev-vdW-DF2": -2.7, "RPBE-D3": -3.31, "HSE06-D3": -3.29, "ωB97M-V": -3.49}, {"member": "Sn(NMe2)4", "note": "0.9 per nm²; Sn bonded to the surface's O at 2.11 Å, with 5 Zn–O bonds of the slab opened; its class is unchecked against measurements", "r²SCAN+rVV10": -2.88, "rev-vdW-DF2": -2.25, "RPBE-D3": -2.76, "HSE06-D3": -2.76, "ωB97M-V": -2.8}, {"member": "Hf(NMe2)4", "note": "0.9 per nm²; Hf bonded to the surface's O at 2.21 Å, with 6 Zn–O bonds of the slab opened; its class is unchecked against measurements", "r²SCAN+rVV10": -3.36, "rev-vdW-DF2": -2.68, "RPBE-D3": -3.31, "HSE06-D3": -3.3, "ωB97M-V": -3.51}], "agreement": {"margin": 0.05, "all methods": {"on_each_member's_sign": {"agree": 3, "disagree": 0}, "on_each_pair's_order": {"agree": 2, "disagree": 0, "too_close_to_tell": 1}}, "rev-vdW-DF2 against r²SCAN+rVV10": {"on_each_member's_sign": {"agree": 3, "disagree": 0}, "on_each_pair's_order": {"agree": 2, "disagree": 0, "too_close_to_tell": 1}, "mean_difference": 0.653, "mean_absolute_difference_as_percent_of_the_mean_size": 20.4, "mean_absolute_difference_in_changes_between_members_as_percent_of_their_mean_size": 10.4}, "RPBE-D3 against r²SCAN+rVV10": {"on_each_member's_sign": {"agree": 3, "disagree": 0}, "on_each_pair's_order": {"agree": 2, "disagree": 0, "too_close_to_tell": 1}, "mean_difference": 0.07, "mean_absolute_difference_as_percent_of_the_mean_size": 2.2, "mean_absolute_difference_in_changes_between_members_as_percent_of_their_mean_size": 16.7}, "HSE06-D3 against r²SCAN+rVV10": {"on_each_member's_sign": {"agree": 3, "disagree": 0}, "on_each_pair's_order": {"agree": 2, "disagree": 0, "too_close_to_tell": 1}, "mean_difference": 0.08, "mean_absolute_difference_as_percent_of_the_mean_size": 2.5, "mean_absolute_difference_in_changes_between_members_as_percent_of_their_mean_size": 12.5}, "ωB97M-V against r²SCAN+rVV10": {"on_each_member's_sign": {"agree": 3, "disagree": 0}, "on_each_pair's_order": {"agree": 2, "disagree": 0, "too_close_to_tell": 1}, "mean_difference": -0.07, "mean_absolute_difference_as_percent_of_the_mean_size": 3.9, "mean_absolute_difference_in_changes_between_members_as_percent_of_their_mean_size": 47.9}}}]}